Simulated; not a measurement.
{"series": "Core-level shifts of the host's atoms around a guest on a site of Si next to an interstitial C in silicon", "what_changes": "the guest and the charge, and with them at times the shape or the kind of site", "about": "These values are gathered from the members' own records, and the series may have further members that aren't given here. A pair of members is compared in the methods that have both. The methods disagree on it if two put it in opposite orders, each by more than any stated margin, and it's otherwise too close to tell if one is within that margin. Signs are counted likewise. A percentage is null where the mean size is within the margin. Agreement between methods doesn't show that they're right.", "quantities": [{"quantity": "the Si 2p shift of the defect's own Si, or else of the one whose bonds it changes most, or if our count of bonds finds none, of the one within 5.5 Å that has the largest initial-state shift, against its own site in the perfect crystal (or, if it's on none, the mean of the sites), in eV", "methods_and_checks": ["Each is a ΔSCF shift in VASP, with a whole core hole, on r²SCAN's structure in a cell of 216 sites, and is positive for a higher binding energy. A small v is a vacancy. This method missed its lab check: r²SCAN's shifts of hosts' atoms were a mean 56% off those measured for the same bonds at surfaces, at interfaces and in films, mostly too large at charged defects and too small at neutral ones, and its shifts of guests were 89% off. That of Si–H in silicon had the wrong sign, and no metal's line was checked. In our tests on a few gas molecules, the frozen core of this PAW file for Si made Si 2p shifts about 10% larger than all-electron ΔSCF's in PySCF with bonds to F or Cl, and about 20% with bonds to O. With one k-point, atoms that should be alike beside a deep defect in silicon can differ in their places and shifts, and the most shifted of them is the one given. "], "members": [{"member": "Al_Si–C_i(-1)", "note": "The Si is on or near a site of its own, 1.8 Å from the nearest part of the defect, and has 1 C at 1.80 Å, 3 Si at 2.33 to 2.44 Å and 1 Al at 2.63 Å.", "r²SCAN": -0.18, "HSE06": -0.21, "PBEsol": -0.18}, {"member": "As_Si–C_i(+1)", "note": "The Si is on or near a site of its own, 1.8 Å from the nearest part of the defect, and has 1 C at 1.78 Å, 2 Si at 2.32 to 2.45 Å and 1 As at 2.40 Å.", "r²SCAN": 0.91, "HSE06": 0.92, "PBEsol": 0.81}, {"member": "As_Si–C_i(-1)", "note": "The Si is on or near a site of its own, 1.8 Å from the nearest part of the defect, and has 1 C at 1.82 Å, 3 Si at 2.31 to 2.44 Å and 1 As at 2.74 Å.", "r²SCAN": -0.33, "HSE06": -0.37, "PBEsol": -0.31}, {"member": "B_Si–C_i(+1)", "note": "The Si is on or near a site of its own, 2.0 Å from the nearest part of the defect, and has 1 C at 2.05 Å, 3 Si at 2.35 to 2.40 Å and 1 B at 2.65 Å.", "r²SCAN": 1.12, "HSE06": 1.15, "PBEsol": 1.03}, {"member": "B_Si–C_i(-1)", "note": "The Si is on or near a site of its own, 2.0 Å from the nearest part of the defect, and has 1 B at 2.03 Å and 3 Si at 2.34 to 2.39 Å.", "r²SCAN": -0.55, "HSE06": -0.59, "PBEsol": -0.5}, {"member": "Bi_Si–C_i(+1)", "note": "The Si is on or near a site of its own, 1.8 Å from the nearest part of the defect, and has 1 C at 1.77 Å, 2 Si at 2.31 Å and 1 Bi at 2.76 Å.", "r²SCAN": 0.69, "HSE06": 0.73, "PBEsol": 0.6}, {"member": "Ga_Si–C_i(-1)", "note": "The Si is on or near a site of its own, 1.8 Å from the nearest part of the defect, and has 1 C at 1.81 Å, 3 Si at 2.33 to 2.47 Å and 1 Ga at 2.60 Å.", "r²SCAN": -0.18, "HSE06": -0.22, "PBEsol": -0.18}, {"member": "Ge_Si–C_i(0)", "note": "The Si is on or near a site of its own, 1.8 Å from the nearest part of the defect, and has 1 C at 1.80 Å, 2 Si at 2.32 Å and 1 Ge at 2.50 Å. Another Si's initial-state shift in r²SCAN is the other way, -0.22 eV against this one's +0.17.", "r²SCAN": 0.23, "HSE06": 0.21, "PBEsol": 0.19}, {"member": "In_Si–C_i(-1)", "note": "The Si is on or near a site of its own, 1.8 Å from the nearest part of the defect, and has 1 C at 1.78 Å, 3 Si at 2.32 to 2.46 Å and 1 In at 2.71 Å.", "r²SCAN": -0.23, "HSE06": -0.24, "PBEsol": -0.23}, {"member": "N_Si–C_i(-1)", "note": "The Si is on or near a site of its own, 1.8 Å from the nearest part of the defect, and has 1 N at 1.76 Å, 1 C at 1.94 Å and 2 Si at 2.38 to 2.65 Å.", "r²SCAN": -0.17, "HSE06": -0.27, "PBEsol": -0.1}, {"member": "Sb_Si–C_i(+1)", "note": "The Si is on or near a site of its own, 1.8 Å from the nearest part of the defect, and has 1 C at 1.77 Å, 2 Si at 2.31 Å and 1 Sb at 2.69 Å.", "r²SCAN": 0.74, "HSE06": 0.77, "PBEsol": 0.65}, {"member": "Sb_Si–C_i(-1)", "note": "The Si is on or near a site of its own, 1.8 Å from the nearest part of the defect, and has 1 C at 1.77 Å, 2 Si at 2.30 Å and 1 Sb at 2.63 Å.", "r²SCAN": -0.23, "HSE06": -0.26, "PBEsol": -0.18}, {"member": "Sn_Si–C_i(0)", "note": "The Si is on or near a site of its own, 1.8 Å from the nearest part of the defect, and has 1 C at 1.79 Å, 3 Si at 2.32 to 2.64 Å and 1 Sn at 2.67 Å. Another Si's initial-state shift in r²SCAN is the other way, -0.26 eV against this one's +0.18.", "r²SCAN": 0.22, "HSE06": 0.21, "PBEsol": 0.18}], "agreement": {"margin": 0.1, "all methods": {"on_each_member's_sign": {"agree": 12, "disagree": 0, "too_close_to_tell": 1}, "on_each_pair's_order": {"agree": 63, "disagree": 0, "too_close_to_tell": 15}}, "HSE06 against r²SCAN": {"on_each_member's_sign": {"agree": 13, "disagree": 0}, "on_each_pair's_order": {"agree": 63, "disagree": 0, "too_close_to_tell": 15}, "mean_difference": -0.0162, "mean_absolute_difference_as_percent_of_the_mean_size": 7.4, "mean_absolute_difference_in_changes_between_members_as_percent_of_their_mean_size": 7.0}, "PBEsol against r²SCAN": {"on_each_member's_sign": {"agree": 12, "disagree": 0, "too_close_to_tell": 1}, "on_each_pair's_order": {"agree": 64, "disagree": 0, "too_close_to_tell": 14}, "mean_difference": -0.02, "mean_absolute_difference_as_percent_of_the_mean_size": 11.1, "mean_absolute_difference_in_changes_between_members_as_percent_of_their_mean_size": 11.3}}}]}